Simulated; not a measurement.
{"formula": "Ca2MoN3", "space_group": "P-1", "property": "effective masses", "method": {"name": "r²SCAN without spin–orbit coupling or phonons, as the bare bands' conductivity masses, averaged over each edge's carriers at 300 K", "program": "The DFT code and BoltzTraP2 26.3.1", "known_error": "In our tests against HSE06 with spin–orbit coupling, r²SCAN's mean masses were 8% off for the electrons of 12 semiconductors and 13% off for the holes of nine, which were mostly too light."}, "notes": ["A carrier's mass is the harmonic mean over directions.", "The distance to the next band is the least at one k-point, among the states within 0.1 eV of the edge.", "Coordinates of k are in the reciprocal axes of the conventional cell.", "The remaining notes are on the crystal's structure and ground state.", "The gap in r²SCAN is typically 20 to 30% too narrow, by our tests."], "caution": "The crystal's structure or ground state is in some doubt; see the notes after the results.", "structure": {"cell": {"a": 5.768, "b": 5.921, "c": 6.493, "alpha": 72.14, "beta": 67.89, "gamma": 63.08}, "sites": [["Ca", "2i", 0.0857, 0.1948, 0.1894], ["Ca", "2i", 0.3467, 0.5578, 0.2895], ["Mo", "2i", 0.3452, 0.0625, 0.6983], ["N", "2i", 0.0759, 0.3751, 0.7604], ["N", "2i", 0.3121, 0.8823, 0.4941], ["N", "2i", 0.4267, 0.8179, 0.9359]], "relaxed_in": "r²SCAN", "starting_structure": "a guess, made by putting other elements into another crystal's structure, and relaxing or resizing it with learned potentials"}, "values": {"electron_mass_mₑ": 1.0, "electron_masses_by_direction_mₑ": {"at 26° from the normal to the ac plane": 0.86, "at 13° from [1−11]": 1.0, "at 20° from [11−1]": 1.4}, "electron_density_of_states_mass_mₑ": 1.6, "effective_density_of_conduction_states_at_300_K_per_cm3": 5.1e+19, "conduction_bottom_at": "near k = (0.09, −0.28, 0.22)", "distance_to_the_next_conduction_band_eV": 0.57, "hole_mass_mₑ": 2.0, "hole_masses_by_direction_mₑ": {"at 11° from the normal to the bc plane": 1.1, "at 17° from b": 2.4, "at 18° from [01−1]": 8.1}, "hole_density_of_states_mass_mₑ": 3.1, "effective_density_of_valence_states_at_300_K_per_cm3": 1.4e+20, "valence_top_at": "zone-boundary point k = (0, 0.5, 0.5)", "distance_to_the_next_valence_band_eV": 1.47}, "ground_state": {"method": "r²SCAN", "program": "dft", "energy_above_hull_meV_per_atom": 68, "magnetic_order": "none"}, "notes_on_the_results": {"notes": ["The remaining notes are on the crystal's structure and ground state.", "Learned potentials relaxed some other structures of this formula and put them higher, and DFT didn't calculate them, so one may still be lower."]}, "run_times": {"this_property": ["r²SCAN single point with band energies, 5 runs (12 atoms, 60 k-points): from 8 s (bands at 287 k-points) to 13 s (bands at 320 k-points) on 16 vCPUs (AMD EPYC), summing to 53 s.", "r²SCAN single point with band energies (12 atoms, 60 k-points, bands at 1 k-point): 10 s on 4 vCPUs (AMD EPYC).", "BoltzTraP2, band interpolation and Boltzmann transport (12 atoms, 3 bands, 658 irreducible k-points): 11 s on 4 vCPUs (AMD EPYC).", "Together these used 16 vCPU-minutes."]}}